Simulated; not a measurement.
{"material": "I-42m Cu₂HgSiTe₄(001) on P4/nmm Bi₂OS₂(001)", "family": "junctions of semiconductors and insulators", "design": {"substrate": "Bi2OS2", "film": "Cu2HgSiTe4", "fit": 1}, "method": "One abrupt interface between two stoichiometric slabs in vacuum, at 0 K, with the film strained to the substrate. Indices are on the axes of each space group's standard setting. Each crystal was relaxed beforehand in r²SCAN+rVV10 in VASP. The learned potential PET-MAD ranked its faces and endings, and with D3 chose the arrangement, and but for magnetic metals and some other magnets set the film's thinning and inner displacements and each slab's far face, which DFT holds as they are. r²SCAN+rVV10 in our DFT code (PAW, 480 eV, dipole correction) relaxed up to 6 Å on each side of the interface, and the same atoms of each slab alone, for up to three pairs of endings. The values are those of the pair with the highest work of separation less the cost of its two cuts, which is the potential's less what the bare slabs gain in DFT. Band edges are those of the unstrained bulk crystals in HSE06, plus any spin–orbit shift, lined up by the atoms' potentials in each slab's middle, and followed to the interface along any field there. The spin–orbit shifts of Bi₂OS₂ and Cu₂HgSiTe₄ are HSE06's own, on that build. They're how far the whole zone's edges move, against the mean potential, when the coupling is turned on.", "check_against_measurements": {"summary": "The valence offsets were compared with published measurements on 103 pairs, whatever face was measured, and the conduction offsets on 40, many of them derived from measured gaps. They were 0.91 and 0.93 eV off (root mean square). Half of the valence offsets were within 0.38 eV, but 19 missed by over 1 eV, and the worst by 3.9 eV. Sorted afterwards, those with a face that is said to be made neutral by a partly filled plane, or with a warning of a field, did no better than predicting no change, and those with a gap of over 6 eV were about 1.2 eV off. The work and the dipole are unchecked. About a fifth of the library was added after this comparison: most of its magnets, ordered alloys and semimetals, every crystal of over 24 atoms, and those with Pr, Nd or a noble gas.", "properties": {"valence offset": {"bar": "missed, with a mean error in a change of 0.92 eV, against a bar of 0.35 and 1.76 for predicting no change", "least_change_taken_as_resolved": "0.95 eV"}, "conduction offset": {"bar": "missed, with a mean error in a change of 0.70 eV, against a bar of 0.35 and 1.42 for predicting no change", "least_change_taken_as_resolved": "0.95 eV"}}}, "known_limit": "Our DFT code often warns that a k-mesh, which is shifted off Γ, lacks the crystal's symmetry. For 107 bulk crystals with that warning, the HSE06 gaps were within 0.1 eV of VASP's. Its effect on the slabs is untested.", "warnings": ["Nothing tests how far the two crystals would react in time, or whether this interface could be grown. Other faces, endings or oxygen contents can give very different values."], "caution": "Some of these results are doubtful; see the notes after them.", "substrate": {"formula": "Bi2OS2", "space_group": "P4/nmm", "lattice_lengths_A": [3.951, 3.951, 13.92], "face": "(001)", "cells_in_the_ending": 1, "outer_planes_before_relaxing": "S, Bi at 0.4 Å, S at 2.9 Å", "on_the_relaxed_bare_face": "each element's outermost atom lies at a depth of 0.0 Å for S, 0.3 Å for Bi and 5.4 Å for O", "hse06_gap_eV": 0.66, "r2scan_rvv10_gap_without_spin_orbit_coupling_eV": 1.16, "spin_orbit_coupling_included": true, "bare_ionisation_energy_eV": 5.43, "bare_electron_affinity_eV": 4.76}, "film": {"formula": "Cu2HgSiTe4", "space_group": "I-42m", "lattice_lengths_A": [6.121, 6.121, 11.793], "face": "(001)", "cells_in_the_ending": 1, "outer_planes_before_relaxing": "Cu, Te₂ at 1.4 Å, HgSi at 2.9 Å (the cut goes through a plane of Cu₂, and leaves it partly filled, with Cu)", "on_the_relaxed_bare_face": "each element's outermost atom lies at a depth of 0.0 Å for Cu, 0.0 Å for Te, 1.6 Å for Hg and 1.7 Å for Si", "note": "The lattice lengths are the unstrained crystal's, and the bare levels the strained film's.", "hse06_gap_eV": 0.62, "r2scan_rvv10_gap_without_spin_orbit_coupling_eV": 0.3, "spin_orbit_coupling_included": true, "bare_ionisation_energy_eV": 4.77, "bare_electron_affinity_eV": 4.15}, "fit": "2 cells of Cu₂HgSiTe₄(001) on 5 of Bi₂OS₂(001), with [110] along [120], in 78.0 Å² and 164 atoms; the film is strained by +2.1% and +2.1% in the plane and −2.8% along its normal", "values": {"valence_offset_eV": null, "conduction_offset_eV": null, "work_of_separation_J_per_m2": 0.45, "shortest_distance_across_A": 2.29, "interface_dipole_eV": null, "alignment": null}, "standard_errors": {"valence_offset_eV": null, "conduction_offset_eV": null, "interface_dipole_eV": null}, "definitions": {"valence_offset_eV": "The film's valence edge less the substrate's.", "conduction_offset_eV": "The film's conduction edge less the substrate's.", "work_of_separation_J_per_m2": "The energy to part the interface into two relaxed slabs, with the film still strained.", "shortest_distance_across_A": "The shortest distance between an atom of the substrate and one of the film.", "interface_dipole_eV": "How far joining raises the film's levels against the substrate's, from where a common vacuum level puts them.", "standard_errors": "Rough allowances for tied endings, a field in a slab, charge in r²SCAN's bands or a semimetal's gap on the k-mesh. They aren't statistical, and leave out the method's own error."}, "search": ["the learned potential PET-MAD, with D3's dispersion, relaxed 32 placings, and has a work of separation of 0.42 J/m² for this one", "Bi₂OS₂ ends, before relaxing and in one cell of its face, in S, Bi at 0.4 Å, S at 2.9 Å", "Cu₂HgSiTe₄ ends, before relaxing and in one cell of its face, in Cu, Te₂ at 1.4 Å, HgSi at 2.9 Å (the cut goes through a plane of Cu₂, and leaves it partly filled, with Cu)"], "other_endings": [], "bonding": "shortest distance across 2.29 Å (Cu–S, the film's atom first); contacts within 1.17 times their covalent radii and 0.7 Å of both atoms' shortest: Cu–S 2.6 per nm² at 2.29 Å", "structure": {"cell_A": [[3.951, 7.902, 0.0], [-7.902, 3.951, 0.0], [0.0, 0.0, 61.44]], "symbols": "S Bi S Bi O O Bi S Bi S S Bi S Bi O O Bi S Bi S S Bi S Bi O O Bi S Bi S S Bi S Bi O O Bi S Bi S S Bi S Bi O O Bi S Bi S S Bi S Bi O O Bi S Bi S S Bi S Bi O O Bi S Bi S S Bi S Bi O O Bi S Bi S S Bi S Bi O O Bi S Bi S S Bi S Bi O O Bi S Bi S Cu Te Te Hg Si Te Te Cu Cu Te Te Hg Si Te Te Cu Cu Te Te Hg Si Te Te Cu Cu Te Te Hg Si Te Te Cu Cu Te Te Hg Si Te Te Cu Cu Te Te Hg Si Te Te Cu Cu Te Te Hg Si Te Te Cu Cu Te Te Hg Si Te Te Cu", "substrate_atoms": 100, "positions_from_the_learned_potential_A": [[-3.95, 5.93, 6.6], [-1.98, 3.95, 6.94], [-1.97, 3.95, 9.43], [-3.95, 5.93, 10.76], [-3.95, 3.95, 12.02], [-1.98, 5.93, 12.02], [-1.98, 3.95, 13.27], [-3.95, 5.93, 14.62], [-3.95, 5.93, 17.13], [-1.98, 3.95, 17.49], [-3.95, 5.93, 20.47], [-1.98, 3.95, 20.83], [-1.98, 3.95, 23.33], [-3.95, 5.93, 24.68], [-3.95, 3.95, 25.94], [-1.98, 5.93, 25.94], [-1.98, 3.95, 27.19], [-4.0, 5.92, 28.54], [-3.9, 5.93, 31.03], [-1.98, 3.96, 31.07], [-3.95, 9.88, 6.6], [-1.98, 7.9, 6.94], [-1.97, 7.9, 9.43], [-3.95, 9.88, 10.76], [-3.95, 7.9, 12.02], [-1.98, 9.88, 12.02], [-1.98, 7.9, 13.27], [-3.95, 9.88, 14.62], [-3.95, 9.88, 17.13], [-1.98, 7.9, 17.49], [-3.95, 9.88, 20.47], [-1.98, 7.9, 20.83], [-1.98, 7.9, 23.33], [-3.95, 9.88, 24.68], [-3.95, 7.9, 25.94], [-1.98, 9.88, 25.94], [-1.98, 7.9, 27.19], [-3.95, 9.87, 28.55], [-3.95, 9.88, 31.04], [-1.95, 7.89, 31.11], [0.0, 1.98, 6.6], [-5.93, 3.95, 6.94], [-5.93, 3.95, 9.43], [0.0, 1.98, 10.76], [0.0, 0.0, 12.02], [-5.93, 5.93, 12.02], [-5.93, 3.95, 13.27], [0.0, 1.98, 14.62], [0.0, 1.98, 17.13], [-5.93, 3.95, 17.49], [0.0, 1.98, 20.47], [-5.93, 3.95, 20.83], [-5.93, 3.95, 23.33], [0.0, 1.98, 24.68], [0.0, 0.0, 25.94], [-5.93, 5.93, 25.94], [-5.93, 3.95, 27.19], [0.06, 1.98, 28.53], [-0.05, 1.98, 31.02], [-5.94, 3.95, 31.5], [0.0, 5.93, 6.6], [1.97, 3.95, 6.94], [1.98, 3.95, 9.43], [-0.0, 5.93, 10.76], [0.0, 3.95, 12.02], [1.98, 5.93, 12.02], [1.98, 3.95, 13.27], [-0.0, 5.93, 14.62], [-0.0, 5.93, 17.13], [1.98, 3.95, 17.49], [-0.0, 5.93, 20.47], [1.98, 3.95, 20.83], [1.98, 3.95, 23.33], [-0.0, 5.93, 24.68], [0.0, 3.95, 25.94], [1.98, 5.93, 25.94], [1.98, 3.95, 27.19], [0.03, 5.9, 28.5], [-0.05, 5.96, 30.98], [-5.92, 7.91, 31.52], [-3.95, 1.98, 6.6], [1.97, 7.9, 6.94], [1.98, 7.9, 9.43], [-3.95, 1.98, 10.76], [0.0, 7.9, 12.02], [-1.98, 1.98, 12.02], [1.98, 7.9, 13.27], [-3.95, 1.98, 14.62], [-3.95, 1.98, 17.13], [1.98, 7.9, 17.49], [-3.95, 1.98, 20.47], [1.98, 7.9, 20.83], [1.98, 7.9, 23.33], [-3.95, 1.98, 24.68], [0.0, 7.9, 25.94], [-1.98, 1.98, 25.94], [1.98, 7.9, 27.19], [-3.98, 2.0, 28.5], [-3.91, 1.96, 30.98], [1.96, 7.92, 31.05], [-1.03, 1.01, 54.84], [-0.73, 6.1, 54.84], [-3.3, 1.85, 54.84], [-2.01, 3.97, 53.37], [-5.96, 5.95, 53.21], [-4.13, 5.05, 51.68], [0.11, 2.91, 51.68], [-4.97, 2.99, 50.38], [-3.0, 6.94, 50.38], [-2.92, 2.17, 49.08], [-1.1, 5.78, 49.09], [-5.97, 5.95, 47.52], [-2.02, 3.98, 47.52], [-0.21, 3.08, 45.95], [-3.82, 4.89, 45.95], [-1.02, 1.02, 44.65], [0.96, 4.97, 44.65], [-0.94, 6.12, 43.34], [-3.08, 1.82, 43.35], [-2.02, 3.98, 41.78], [-5.97, 5.96, 41.78], [-4.16, 5.05, 40.22], [0.14, 2.92, 40.22], [-4.97, 2.99, 38.92], [-3.0, 6.94, 38.92], [-2.93, 2.15, 37.59], [-1.09, 5.82, 37.6], [-5.97, 5.95, 35.96], [-2.01, 3.98, 36.08], [-0.28, 3.0, 34.49], [-3.73, 4.97, 34.5], [1.41, 4.69, 33.61], [-3.0, 6.93, 54.84], [-6.65, 4.12, 54.84], [-5.28, 7.78, 54.84], [-3.98, 9.9, 53.37], [-0.04, 7.93, 53.21], [1.8, 7.03, 51.68], [-1.86, 8.84, 51.68], [0.96, 4.97, 50.38], [-1.02, 1.02, 50.38], [-4.89, 8.1, 49.08], [-7.03, 3.8, 49.09], [-0.04, 7.93, 47.52], [-3.99, 9.91, 47.52], [-2.19, 9.01, 45.95], [2.11, 6.87, 45.95], [-2.99, 6.94, 44.65], [-4.97, 2.99, 44.65], [-6.87, 4.15, 43.34], [-5.06, 7.75, 43.35], [-4.0, 9.9, 41.78], [-0.04, 7.93, 41.78], [1.76, 7.03, 40.22], [-1.84, 8.84, 40.22], [0.96, 4.97, 38.92], [-1.02, 1.02, 38.92], [-4.9, 8.07, 37.64], [-7.02, 3.84, 37.64], [-0.03, 7.92, 35.86], [-3.98, 9.91, 36.14], [-2.32, 8.96, 34.48], [2.26, 6.9, 34.48], [-5.4, 3.27, 33.62]], "relaxed_positions_A": [[-3.95, 5.93, 6.6], [-1.98, 3.95, 6.94], [-1.97, 3.95, 9.43], [-3.95, 5.93, 10.76], [-3.95, 3.95, 12.02], [-1.98, 5.93, 12.02], [-1.98, 3.95, 13.27], [-3.95, 5.93, 14.62], [-3.95, 5.93, 17.13], [-1.98, 3.95, 17.49], [-3.95, 5.93, 20.47], [-1.98, 3.95, 20.83], [-1.98, 3.95, 23.33], [-3.95, 5.93, 24.68], [-3.95, 3.95, 25.94], [-1.98, 5.93, 25.94], [-1.98, 3.95, 27.19], [-4.0, 5.93, 28.54], [-3.91, 5.92, 31.03], [-1.98, 3.96, 31.06], [-3.95, 9.88, 6.6], [-1.98, 7.9, 6.94], [-1.97, 7.9, 9.43], [-3.95, 9.88, 10.76], [-3.95, 7.9, 12.02], [-1.98, 9.88, 12.02], [-1.98, 7.9, 13.27], [-3.95, 9.88, 14.62], [-3.95, 9.88, 17.13], [-1.98, 7.9, 17.49], [-3.95, 9.88, 20.47], [-1.98, 7.9, 20.83], [-1.98, 7.9, 23.33], [-3.95, 9.88, 24.68], [-3.95, 7.9, 25.94], [-1.98, 9.88, 25.94], [-1.98, 7.9, 27.19], [-3.95, 9.88, 28.55], [-3.95, 9.88, 31.05], [-1.96, 7.89, 31.06], [0.0, 1.98, 6.6], [-5.93, 3.95, 6.94], [-5.93, 3.95, 9.43], [0.0, 1.98, 10.76], [0.0, 0.0, 12.02], [-5.93, 5.93, 12.02], [-5.93, 3.95, 13.27], [0.0, 1.98, 14.62], [0.0, 1.98, 17.13], [-5.93, 3.95, 17.49], [0.0, 1.98, 20.47], [-5.93, 3.95, 20.83], [-5.93, 3.95, 23.33], [0.0, 1.98, 24.68], [0.0, 0.0, 25.94], [-5.93, 5.93, 25.94], [-5.93, 3.95, 27.19], [0.05, 1.98, 28.54], [-0.04, 1.98, 31.03], [-5.94, 3.95, 31.48], [0.0, 5.93, 6.6], [1.97, 3.95, 6.94], [1.98, 3.95, 9.43], [0.0, 5.93, 10.76], [0.0, 3.95, 12.02], [1.98, 5.93, 12.02], [1.98, 3.95, 13.27], [0.0, 5.93, 14.62], [0.0, 5.93, 17.13], [1.98, 3.95, 17.49], [0.0, 5.93, 20.47], [1.98, 3.95, 20.83], [1.98, 3.95, 23.33], [0.0, 5.93, 24.68], [0.0, 3.95, 25.94], [1.98, 5.93, 25.94], [1.98, 3.95, 27.19], [0.03, 5.9, 28.51], [-0.03, 5.95, 30.99], [-5.91, 7.91, 31.5], [-3.95, 1.98, 6.6], [1.97, 7.9, 6.94], [1.98, 7.9, 9.43], [-3.95, 1.98, 10.76], [0.0, 7.9, 12.02], [-1.98, 1.98, 12.02], [1.98, 7.9, 13.27], [-3.95, 1.98, 14.62], [-3.95, 1.98, 17.13], [1.98, 7.9, 17.49], [-3.95, 1.98, 20.47], [1.98, 7.9, 20.83], [1.98, 7.9, 23.33], [-3.95, 1.98, 24.68], [0.0, 7.9, 25.94], [-1.98, 1.98, 25.94], [1.98, 7.9, 27.19], [-3.98, 2.01, 28.51], [-3.92, 1.96, 30.99], [1.96, 7.92, 31.04], [-1.02, 1.01, 54.85], [-0.72, 6.1, 54.85], [-3.3, 1.85, 54.85], [-2.0, 3.97, 53.39], [-5.96, 5.95, 53.22], [-4.12, 5.05, 51.7], [0.12, 2.91, 51.7], [-4.96, 2.99, 50.4], [-2.99, 6.94, 50.4], [-2.91, 2.17, 49.09], [-1.1, 5.77, 49.1], [-5.97, 5.95, 47.53], [-2.01, 3.98, 47.53], [-0.21, 3.08, 45.96], [-3.81, 4.89, 45.97], [-1.01, 1.01, 44.66], [0.96, 4.97, 44.66], [-0.94, 6.12, 43.36], [-3.07, 1.82, 43.37], [-2.01, 3.97, 41.8], [-5.96, 5.95, 41.8], [-4.16, 5.05, 40.23], [0.14, 2.91, 40.23], [-4.96, 2.99, 38.93], [-2.99, 6.94, 38.93], [-2.93, 2.15, 37.6], [-1.08, 5.81, 37.6], [-5.96, 5.96, 36.01], [-2.0, 3.98, 36.08], [-0.28, 2.98, 34.49], [-3.73, 4.98, 34.49], [1.4, 4.65, 33.6], [-3.0, 6.93, 54.85], [-6.65, 4.12, 54.85], [-5.27, 7.78, 54.85], [-3.98, 9.9, 53.39], [-0.03, 7.92, 53.22], [1.8, 7.03, 51.7], [-1.86, 8.83, 51.7], [0.96, 4.97, 50.4], [-1.02, 1.02, 50.4], [-4.89, 8.1, 49.09], [-7.03, 3.8, 49.1], [-0.04, 7.92, 47.53], [-3.99, 9.9, 47.53], [-2.18, 9.0, 45.96], [2.12, 6.87, 45.97], [-2.99, 6.94, 44.66], [-4.97, 2.99, 44.66], [-6.86, 4.15, 43.36], [-5.05, 7.75, 43.37], [-3.99, 9.9, 41.8], [-0.03, 7.93, 41.8], [1.77, 7.03, 40.23], [-1.84, 8.84, 40.23], [0.96, 4.97, 38.93], [-1.02, 1.02, 38.93], [-4.89, 8.07, 37.65], [-7.02, 3.84, 37.65], [-0.03, 7.92, 35.91], [-3.98, 9.91, 36.13], [-2.29, 8.98, 34.47], [2.24, 6.88, 34.47], [-5.39, 3.3, 33.6]], "largest_force_eV_per_A": 0.023}, "notes_on_the_results": {"warnings": ["Cu₂HgSiTe₄'s bare levels, and so the dipole, are those of its partly filled plane, and may be far from a real surface's. So may the line-up, where the crystals hardly bond.", "Alone, the slab of Cu₂HgSiTe₄ has rearranged, moving an atom of Cu by 1.2 Å. Its bare levels are that slab's, and the work is measured against it.", "The comparison with measurements had no search of the whole zone, and took every spin–orbit shift from r²SCAN, so it doesn't test how the edges of Bi₂OS₂ and Cu₂HgSiTe₄ are found here."], "why_null": "Values of valence_offset_eV, conduction_offset_eV, interface_dipole_eV and alignment that aren't known to be sound are left out."}, "run_times": ["structure search with the learned potential PET-MAD and D3 (164 atoms): 331 s on 16 vCPUs (AMD EPYC).", "r²SCAN+rVV10 potentials and edges of a bulk crystal in our DFT code, 2 runs (8 to 10 atoms): 5 to 10 s each on 16 vCPUs (AMD EPYC).", "HSE06 band edges of a bulk crystal in our DFT code, 2 runs (8 to 10 atoms): 9 to 24 s each on 16 vCPUs (AMD EPYC).", "r²SCAN+rVV10 relaxation of a slab in our DFT code, 3 runs (64 to 164 atoms): 54 to 579 s each on 16 vCPUs (Intel Xeon).", "r²SCAN+rVV10 single point of a slab in our DFT code (164 atoms): 251 s on 60 vCPUs (Intel Xeon).", "r²SCAN+rVV10 single point of a slab in our DFT code, 2 runs (64 to 100 atoms): 85 to 102 s each on 16 vCPUs (Intel Xeon).", "HSE06 band edges of Bi₂OS₂, at listed points and over the zone, in our DFT code (10 atoms): 23 s on 16 vCPUs (Intel Xeon).", "HSE06 band edges of Bi₂OS₂ over the zone, without and with spin–orbit coupling, each started from r²SCAN, in our DFT code (10 atoms): 63 s on 16 vCPUs (Intel Xeon).", "HSE06 band edges of Cu₂HgSiTe₄, at listed points and over the zone, in our DFT code (8 atoms): 18 s on 16 vCPUs (Intel Xeon).", "HSE06 band edges of Cu₂HgSiTe₄ over the zone, without and with spin–orbit coupling, each started from r²SCAN, in our DFT code (8 atoms): 252 s on 16 vCPUs (Intel Xeon)."]}